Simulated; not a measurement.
{"reaction": "Si(CH3)3(N(CH3)2) + F → Si(CH2)(CH3)2(N(CH3)2) + HF", "what": "Abstraction in the gas: F takes H from C.", "about": "One reaction of two uncharged molecules in the gas. The first is a precursor for atomic layer or chemical vapour deposition, a fragment of one or the product of its earlier exchanges, and the other a co-reactant, etchant, by-product or radical that it may meet. Such reactions run where doses overlap, and are only analogues of those on a surface. The reaction was listed by rule, so the same pair may react faster in another way, and its molecules may never have been made. Each is taken as a monomer, though some, such as BH3 and many of Al's, dimerise. Formulas show which atoms are joined, and no multiple bonds.", "method": {"program": "PySCF 2.15.1, in Gaussian basis sets with density fitting. Elements beyond Kr have scalar-relativistic core potentials, and lighter ones no relativity.", "search": "The learned potential OrbMol-v2 searched each molecule's shapes, conformers and spins. It sought the path from random guesses with the bonds half made, and by drawing the free molecules together, and followed each saddle down on both sides. Isomers of one complex are taken to interconvert freely.", "structures": "The lowest few forms of each molecule and the lowest path's saddles were relaxed in ωB97X-D3(BJ), in def2-TZVP with def2-SVP on C and H. So were that path's intermediates, and the reactants' complex and the deepest one where the potential binds them by over 34 kJ/mol, in one whole spin. That functional also gave the harmonic vibrations (by finite differences), the dipoles, the Mayer bond orders and the Hirshfeld charges, whose free atoms are spherical, spin-restricted Hartree–Fock ones.", "energies": "Single points on those structures in def2-TZVPD, with no counterpoise correction. ωB97M-V is the main method, and each molecule has the spin that is lowest in it. Open shells are unrestricted, and so is a singlet saddle, pair's complex or molecule with a partly filled d shell, where ωB97X-D3(BJ) finds that lower. Those states were tested for stability only in that functional, from which the others start. The d⁰ molecules of Cr, Ru and Os were tested too, unless a doubt says otherwise, but are taken as open shells only where all four functionals prefer that by 8 kJ/mol or more, since exact exchange favours it. Other singlet molecules are restricted and untested. r²SCAN has no exact exchange, and usually puts barriers too low. Spin–orbit coupling is left out, but for the levels of free O, OH and halogen atoms, which are from separate first-order PBE0 runs in our DFT code.", "CCSD(T)": "On restricted Hartree–Fock orbitals with a frozen core, in def2-TZVPP, plus MP2's change on going to def2-QZVPP. It isn't extrapolated to a complete basis. Transition metals' outer s and p shells, and the d shells of Ga to Br and In to I, are correlated in these valence bases with no counterpoise correction, which overbinds their saddles and complexes (by up to 26 kJ/mol, or 39%, in a few tests in MP2).", "thermal_terms": "Ideal gases at 1 bar, of rigid rotors with unscaled harmonic vibrations, each in one conformer. The entropy of modes under about 100 cm⁻¹ is damped by Grimme's formula. All the methods share these terms.", "rates": "Transition-state theory from the free reactants over each saddle, with Eckart's tunnelling. That is in series with their meeting, as hard spheres 5 Å across, and with the products' parting, by detailed balance with such a meeting (or for a single product, with its falling apart at kT/h). They're forward rates, in the limit of high pressure, with any complex in a steady state. An error of 10 kJ/mol changes one eightfold at 300 °C. The shared entropies' error can be tenfold too, and isn't in the spread."}, "known_errors": ["Against measurements on small molecules, ωB97M-V missed three of our five marks. Its reaction enthalpies are off by 7 kJ/mol on average (8%) in 27 cases with no transition metal, which passed, and by 20 (24%) in 14 with one, which missed. Its 16 rates of abstraction are off threefold on average, which passed. Its 12 other rates are off twentyfold, and their changes between like cases by 106%, which missed. The worst are its only two of transition metals: Ti(NMe2)4 with NH3 is ten million times too slow, for no known reason, and Fe(CO)4 with H2, which changes spin, 20,000 times too fast. Its 20 activation energies are off by 7 kJ/mol (42%), which missed. In that order CCSD(T), which lacks that Ti case, is off by 6%, 16%, elevenfold, eightfold and 21%. Four more cases have no calculated rate. Nearly all the rates are of silanes and germanes, and none is of Mo, W, Ru, Rh or Ir, nor of an exchange between centres, a silylation, an addition to an oxo or a transfer of O.", "In 47 random cases with a rate, most of them small, a separate search from other random starts gave one over ten times higher in 1 (2%), by 300,000 times, and over ten times lower in 2.", "DFT refines only the potential's lowest saddle for a stage, unless that fails. "], "molecules": {"Si(CH3)3(N(CH3)2)": {"spin": "singlet", "reacting_bonds": ["C–H 1.10 Å, order 0.92"], "charges_e": ["C -0.24"], "dipole_D": 0.31, "symmetry_number": 1}, "F": {"spin": "doublet", "dipole_D": 0.0, "symmetry_number": 1}, "Si(CH2)(CH3)2(N(CH3)2)": {"spin": "doublet", "dipole_D": 0.34, "symmetry_number": 1}, "HF": {"spin": "singlet", "reacting_bonds": ["F–H 0.93 Å, order 0.97"], "charges_e": ["F -0.22"], "dipole_D": 1.9, "symmetry_number": 1}}, "reaction_enthalpy_at_298_K_kJ_mol": {"ωB97M-V": -136.9, "PW6B95-D3(BJ)": -138.4, "PBE0-D3(BJ)": -138.8, "r²SCAN-D4": -152.0, "CCSD(T)": -145.1, "range": "15.1 kJ/mol, 11% of their mean size", "signs": "agree"}, "of_which_zero_point_kJ_mol": -11.3, "reaction_entropy_at_298_K_J_mol_K": 22.7, "ωB97M-V_reaction_free_energy_at_1_bar_kJ_mol": {"100 °C": -145.3, "200 °C": -147.5, "300 °C": -149.7, "400 °C": -152.0}, "paths": [{"whole_spin": "doublet", "tries": 76, "path": "The lowest found. A lower one may exist.", "stages": [{"no_barrier": "On the potential the free reactants can fall together into the products' complex with no barrier. ωB97X-D3(BJ) single points at 18 places on that approach, from +3 to -137 kJ/mol over those molecules in their lowest spins, show none over 4 kJ/mol, though one between two of them wouldn't show, and that functional and basis tend to bind more than ωB97M-V does."}], "lowest_complexes_found": [{"what": "the products' complex", "enthalpy_over_the_free_reactants_at_298_K_kJ_mol": {"ωB97M-V": -187.7, "PW6B95-D3(BJ)": -184.8, "PBE0-D3(BJ)": -193.1, "r²SCAN-D4": -208.3, "range": "23.5 kJ/mol, 12% of their mean size", "signs": "agree"}, "entropy_at_298_K_J_mol_K": -111.0, "parting": ["C–H 3.03 Å, order 0.00"], "forming": ["F–H 0.98 Å, order 0.83"], "charge_on_the_first_reactants_atoms_e": 0.3, "spin_on_them": 1.0}]}], "rates": {"no_saddle": "The methods enter only by the reaction's free energy, so their agreement says nothing of the rate's error.", "°C": [100, 200, 300, 400], "log10_rate_constant_cm3_per_molecule_and_s": {"hard spheres": [-9.3, -9.2, -9.2, -9.1]}, "ωB97M-V_log10_chance_per_collision": [0.0, 0.0, 0.0, 0.0], "ωB97M-V_limited_at_300_°C_by": "the reactants' meeting, so this is only a ceiling, and the need to line up can make the real rate far lower"}, "run_times": ["search over shapes, conformers and spins, with the learned potential OrbMol-v2, 3 runs (2 to 22 atoms): 12 to 75 s each on 4 vCPUs (AMD EPYC).", "ωB97X-D3(BJ) relaxations and vibrations, and single points in four functionals, in PySCF, 2 runs (21 to 22 atoms): 660 to 1,095 s each on 8 vCPUs (AMD EPYC).", "ωB97X-D3(BJ) relaxations and vibrations, and single points in four functionals, in PySCF, 2 runs (1 to 2 atoms): 7 to 10 s each on 4 vCPUs (AMD EPYC, Intel Xeon).", "search for a reaction's path, with the learned potential OrbMol-v2 (23 atoms): 822 s on 16 vCPUs (AMD EPYC).", "ωB97X-D3(BJ) single points along a path, in PySCF (23 atoms): 1,637 s on 8 vCPUs (AMD EPYC).", "ωB97X-D3(BJ) relaxation of a complex, its vibrations, and single points in four functionals, in PySCF (23 atoms): 3,544 s on 8 vCPUs (AMD EPYC).", "CCSD(T) in a triple-zeta basis, and MP2 in that and a quadruple-zeta one, in PySCF, 2 runs (21 to 22 atoms): 2,165 to 10,765 s each on 32 vCPUs (AMD EPYC).", "CCSD(T) in a triple-zeta basis, and MP2 in that and a quadruple-zeta one, in PySCF, 2 runs (1 to 2 atoms): 4 to 5 s each on 4 vCPUs (AMD EPYC, Intel Xeon)."]}